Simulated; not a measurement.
{"property": "nucleation of a metal on a surface: a small cluster, flat against heaped", "metal": "Ta", "atoms": 2, "substrate": "bare β-Mo₂N(001)", "series": ["Ta clusters on bare β-Mo₂N(001), by the number of atoms", "Clusters of 2 atoms on bare β-Mo₂N(001), by the metal", "Clusters of 2 Ta atoms, by the substrate"], "slab": "The slab was cut from the bulk crystal, with 4 atomic layers. The lowest 2 are held at the bulk's places. Its cell has 96 atoms. In r²SCAN+rVV10 this slab is slightly lower with weak magnetic moments, which may be an artefact of the functional.", "method": "Plane-wave PAW DFT, with a dipole correction, a 3×3 k-mesh and 0.15 eV of Gaussian smearing, from which the energies are extrapolated to none. PBEsol (cutoff 510 eV) chose the structures. r²SCAN+rVV10 (510 eV) and RPBE (510 eV) relaxed those again wherever they give a value, with no wider search. All are on r²SCAN+rVV10's lattice. In the DFT code each final energy had a search for lower electronic states with collinear spins, which doesn't try every magnetic order. There is no spin–orbit, zero-point or thermal term, and no vibrations were calculated. The free atom is in each method's lowest state, which needn't be the real atom's.", "search": "The learned potentials PET-MAD-S v1.6.0 and PET-OMat-S v1.0.0 (with D3) and a third one relaxed 350 random, grown and altered starts, and any that split or came within 4.3 Å of its periodic image was dropped. PBEsol at 450 eV on a 2×2 k-mesh shifted off Γ began to relax 12 of their low structures, and went on with 5, of which 2 had the full settings. A potential also chose some of the relaxations' steps, but every structure here ends on DFT's own forces (at most 0.06 eV/Å, or 0.08 in the other relaxed methods).", "definitions": "A cluster is heaped if an atom sits on top of others, or stands over 1.2 Å above one and clearly further from the slab, so an upright one counts. Any other is called flat, and can be tilted, puckered or even three-dimensional. Either may be a saddle. One under which a bond of the slab has parted counts apart, as reacted. Reactions, alloying and defects weren't searched for. But for their difference, the energies are of the lower of flat and heaped, and a positive binding is a gain.", "known_errors": "This method missed our own marks against measurements. In r²SCAN+rVV10, dimers' binding on metals had a median error of 47% (0.09 eV; always guessing the measured median gives 34%), too strong in 6 of 14, with the right sign in 10 of 11 changes over 0.1 eV. Lone atoms' binding, nearly all on metals, had a median error of 26% (0.53 eV; always guessing the measured median gives 15%), too strong in 21 of 26, with the right sign in 48 of 62 changes over 0.1 eV. Whether the flat cluster of six is the lower gave the observed wetting in 50 of 59 pairs, and wrongly said 'wets' in 9 and 'does not wet' in 0, while guessing that metals alone are wetted gets 50. No nitride, silica or passivated face was among these. A search of twice the effort from another seed, on 25 random pairs of this sort, ended over 0.1 eV lower for 8 of 129 structures and as much higher for 1 (by at most 1.2 eV, or 11% of that one's binding against free atoms). It found 6 forms that the first hadn't, and missed 3. With a denser mesh (and a metal one layer thicker) or a wider sheet, the binding per atom of 12 clusters of four against free atoms moved by at most 0.09 eV (2%). Heaped less flat moved by at most 0.11 eV (10% of its mean size), but for one case whose new search missed the lowest heap, by 2.0 eV.", "doubts": ["Some of these results are doubtful; see the notes after them."], "energies_eV": {"binding per atom, against lone adatoms": {"PBEsol": 0.22, "r²SCAN+rVV10": 0.3, "RPBE": 0.28}, "binding of the last atom, against a lone adatom": {"PBEsol": 0.43, "r²SCAN+rVV10": 0.59, "RPBE": 0.56}, "energy per atom over the bulk metal": {"PBEsol": 1.65, "r²SCAN+rVV10": 1.73, "RPBE": 1.8}, "binding per atom, against free atoms": {"PBEsol": 7.28, "r²SCAN+rVV10": 6.58, "RPBE": 5.68}}, "agreement_on_the_sign": {"binding per atom, against lone adatoms": "all 3 methods agree"}, "forms_not_found": {"heaped": "The potentials' search gave no heaped structure, so DFT tried none."}, "reacted_over_the_lowest_intact_in_PBEsol_eV": -0.28, "structures_in_PBEsol": {"surface_cell_ang": [[12.01, 0.0], [0.0, 12.01]], "flat": {"shape": "a line", "raised_atoms": 0, "distances_between_neighbours_ang": [2.71], "each_atom's_nearest_in_the_slab_ang": ["Mo 2.55, Mo 2.56, Mo 2.69, Mo 2.75", "N 1.97"], "heights_over_the_clean_slab's_highest_atom_but_H_ang": [1.27, 1.56], "largest_move_of_a_slab_atom_but_H_ang": 0.33, "bader_charge_e": 0.72, "atoms'_Hirshfeld_moments_muB": [0.0, 0.0], "moment_of_the_cell_muB": 0.0, "work_function_eV": 3.66, "binding_within_the_cluster_lifted_off_and_frozen_eV": 3.55, "binding_of_that_frozen_cluster_to_the_slab_eV": 11.02, "distance_to_its_periodic_image_ang": 9.5, "atoms_from_its_middle_ang": ["Ta -1.29 -0.37 -0.15", "Ta 1.29 0.37 0.15"], "nearest_slab_atoms_ang": ["N 1.96 -0.47 -1.51", "Mo 0.10 1.43 -1.69", "Mo 0.23 -1.80 -1.62", "Mo -2.76 -1.76 -1.71", "Mo -2.81 1.24 -1.67", "Mo 3.25 1.33 -1.65", "N -1.28 -3.36 -1.47", "Mo -1.28 -0.27 -3.44", "N -4.36 -0.25 -1.45"]}, "reacted": {"shape": "a line", "distances_between_neighbours_ang": [2.69], "each_atom's_nearest_in_the_slab_ang": ["N 1.94", "N 2.28, Mo 2.48, Mo 2.55"], "heights_over_the_clean_slab's_highest_atom_but_H_ang": [1.5, 1.3], "slab_bonds_parted": {"Mo–N": 3}, "largest_move_of_a_slab_atom_but_H_ang": 1.71, "bader_charge_e": 1.12, "atoms'_Hirshfeld_moments_muB": [0.0, 0.0], "moment_of_the_cell_muB": 0.0, "work_function_eV": 3.7, "distance_to_its_periodic_image_ang": 9.5, "atoms_from_its_middle_ang": ["Ta -1.26 0.45 0.10", "Ta 1.26 -0.45 -0.10"], "nearest_slab_atoms_ang": ["N -0.81 -1.40 -0.27", "Mo 0.32 -1.72 -2.01", "Mo -2.62 1.37 -1.80", "Mo 0.49 1.47 -1.59", "Mo 3.33 -1.62 -1.64", "Mo -2.48 -1.68 -1.58", "Mo 3.37 1.28 -1.68", "N 1.97 -3.26 -1.42"]}}, "lone_adatom": {"binding_against_the_free_atom_eV": {"PBEsol": 7.07, "r²SCAN+rVV10": 6.28, "RPBE": 5.4}, "in_PBEsol": {"each_atom's_nearest_in_the_slab_ang": ["Mo 2.55, Mo 2.55, Mo 2.57, Mo 2.58"], "heights_over_the_clean_slab's_highest_atom_but_H_ang": [1.17], "largest_move_of_a_slab_atom_but_H_ang": 0.11, "bader_charge_e": 0.26, "atoms'_Hirshfeld_moments_muB": [0.0], "moment_of_the_cell_muB": 0.0, "work_function_eV": 3.76}}, "free_atom's_unpaired_electrons": {"PBEsol": 3.0, "r²SCAN+rVV10": 3.0, "RPBE": 3.0}, "bulk_metal_cohesive_energy_eV": {"PBEsol": 8.93, "r²SCAN+rVV10": 8.3, "RPBE": 7.48}, "clean_slab_in_PBEsol": {"work_function_eV": 3.91}, "notes_on_the_results": {"doubts": ["With 2 Ta a reacted structure lies lower in PBEsol, so the intact ones that the energies use are only metastable.", "The clean slab is magnetic in r²SCAN+rVV10, which may be an artefact, and the energies there include whatever of that magnetism the metal quenches."]}, "run_times": ["relaxations with a learned potential, and not DFT, 5 runs (97 to 98 atoms): 1 to 6 s each on one shared H100.", "search for a cluster's structures on the learned potential PET-MAD-S v1.6.0, 2 runs (97 to 98 atoms): 304 to 422 s each on 8 vCPUs (AMD EPYC, Intel Xeon).", "search for a cluster's structures on the learned potential PET-OMat-S v1.0.0, 2 runs (97 to 98 atoms): 158 to 381 s each on 8 vCPUs (AMD EPYC).", "PBEsol points of a first look at a cluster, in the DFT code, 9 runs (97 to 98 atoms): 93 to 325 s each on 8 vCPUs (AMD EPYC, AMD EPYC 9755, Intel Xeon).", "PBEsol points of a first look at a cluster (first steps chosen on PET-MAD-S v1.6.0, corrected to them), in the DFT code, 6 runs (97 to 98 atoms): 108 to 472 s each on 8 vCPUs (AMD EPYC, Intel Xeon).", "PBEsol points of a first look at a cluster (first steps chosen on PET-OMat-S v1.0.0, corrected to them), in the DFT code, 5 runs (97 to 98 atoms): 92 to 484 s each on 8 vCPUs (AMD EPYC, AMD EPYC 9755, Intel Xeon).", "PBEsol points that relax a cluster (first steps chosen on PET-OMat-S v1.0.0, corrected to them), in the DFT code, 3 runs (97 to 98 atoms): 348 to 397 s each on 8 vCPUs (AMD EPYC 9755, Intel Xeon).", "PBEsol points that relax a cluster (first steps chosen on PET-MAD-S v1.6.0, corrected to them), in the DFT code, 4 runs (97 to 98 atoms): 166 to 259 s each on 8 vCPUs (AMD EPYC, AMD EPYC 9755).", "PBEsol points that relax a cluster, in the DFT code, 2 runs (97 to 98 atoms): 560 to 1,394 s each on 8 vCPUs (Intel Xeon).", "PBEsol points that relax a cluster, with the search for lower states (first steps chosen on PET-OMat-S v1.0.0, corrected to them), in the DFT code, 2 runs (98 atoms): 504 to 921 s each on 32 vCPUs (AMD EPYC, AMD EPYC 9755).", "r²SCAN+rVV10 points that relax a cluster, with the search for lower states (first steps chosen on PET-OMat-S v1.0.0, corrected to them), in the DFT code (98 atoms): 944 s on 32 vCPUs (AMD EPYC).", "RPBE points that relax a cluster, with the search for lower states (first steps chosen on PET-OMat-S v1.0.0, corrected to them), in the DFT code (98 atoms): 580 s on 32 vCPUs (AMD EPYC).", "PBEsol single points of a cluster lifted off its slab, with the search for lower states, in the DFT code (2 atoms): 48 s on 8 vCPUs (AMD EPYC 9755).", "r²SCAN+rVV10 relaxation of a clean slab (96 atoms): 4,029 s on 16 vCPUs (AMD EPYC).", "PBEsol relaxation of a clean slab, 2 runs (96 atoms): 168 to 531 s each on 16 vCPUs (AMD EPYC).", "test of whether clusters break a slab's bonds, on the learned potential PET-MAD-S v1.6.0 (100 atoms): 134 s on 4 vCPUs (Intel Xeon).", "test of whether clusters break a slab's bonds, on the learned potential PET-OMat-S v1.0.0 (100 atoms): 120 s on 4 vCPUs (AMD EPYC).", "drawing of a cluster's random starts, 14 runs (97 to 102 atoms): 3 to 5 s each on 4 vCPUs (AMD EPYC, Intel Xeon).", "PBEsol points that relax a cluster, with the search for lower states, in the DFT code (97 atoms): 594 s on 32 vCPUs (AMD EPYC 9755).", "r²SCAN+rVV10 points that relax a cluster, with the search for lower states, in the DFT code (97 atoms): 1,558 s on 32 vCPUs (AMD EPYC).", "RPBE relaxation of a clean slab, 2 runs (96 atoms): 236 to 641 s each on 16 vCPUs (AMD EPYC).", "RPBE points that relax a cluster, with the search for lower states, in the DFT code (97 atoms): 1,252 s on 32 vCPUs (Intel Xeon).", "PBEsol single point of a clean slab, with the search for lower states, in the DFT code (96 atoms): 425 s on 16 vCPUs (AMD EPYC).", "PBEsol states of a free atom in the DFT code (1 atoms): 22 s on 8 vCPUs (AMD EPYC).", "PBEsol relaxation of a bulk metal in the DFT code (1 atoms): 12 s on 8 vCPUs (AMD EPYC).", "r²SCAN+rVV10 single point of a clean slab, with the search for lower states, in the DFT code (96 atoms): 1,066 s on 16 vCPUs (AMD EPYC).", "r²SCAN+rVV10 states of a free atom in the DFT code (1 atoms): 64 s on 8 vCPUs (AMD EPYC).", "r²SCAN+rVV10 relaxation of a bulk metal in the DFT code (1 atoms): 15 s on 8 vCPUs (AMD EPYC).", "RPBE single point of a clean slab, with the search for lower states, in the DFT code (96 atoms): 553 s on 16 vCPUs (AMD EPYC).", "RPBE states of a free atom in the DFT code (1 atoms): 22 s on 8 vCPUs (AMD EPYC).", "RPBE relaxation of a bulk metal in the DFT code (1 atoms): 14 s on 8 vCPUs (AMD EPYC)."]}